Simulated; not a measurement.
{"formula": "Zr9In2Sn", "space_group": "P4/mmm", "property": "Bader charges", "method": {"name": "r²SCAN, with Bader's analysis of the density", "program": "our DFT code", "known_error": "In our tests on over 100 crystals, our DFT code's and VASP's mean charges of an element differed by 0.01 e in the median, and by about 0.3 e at most, in perchlorates, where our DFT code's match a calculation with all the electrons."}, "notes": ["A Bader charge is not an oxidation state: in a salt it's usually smaller, and in an alloy it also counts how the atoms share the space.", "Our own script averages the atoms' charges, and gives any maximum of the density on a bond between two like atoms of a non-metal or metalloid to those atoms.", "Electrons between the atoms, as in an electride, count as an atom's unless the density has a maximum there.", "The values leave out spin–orbit coupling."], "values": {"mean_charges_e": {"Zr": 0.52, "In": -1.49, "Sn": -1.66}, "mean_basin_volumes_Å3": {"Zr": 19.9, "In": 28.6, "Sn": 30.1}}, "structure": {"cell": {"a": 4.467, "c": 13.376}, "sites": [["Zr", "1a", 0, 0, 0], ["Zr", "2e", 0, 0.5, 0.5], ["Zr", "2g", 0, 0, 0.3335], ["Zr", "4i", 0, 0.5, 0.1657], ["In", "2h", 0.5, 0.5, 0.3333], ["Sn", "1c", 0.5, 0.5, 0]], "relaxed_in": "r²SCAN", "starting_structure": "a guess, made by putting other elements into another crystal's structure, and relaxing or resizing it with learned potentials"}, "ground_state": {"method": "r²SCAN", "program": "our DFT code", "energy_above_hull_meV_per_atom": 10, "magnetic_order": "none"}, "run_times": {"this_property": ["Our DFT code, r²SCAN single point with Bader charges (12 atoms, 324 k-points): 34 s on 4 vCPUs (AMD EPYC)."]}}